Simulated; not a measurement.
{"property": "energy of slip along a plane", "host": "AlP", "host_structure": "zinc-blende", "slip": "slip by 1/6[1 1 -2] on (1 1 1), in the glide set", "series": ["The slip by 1/6[1 1 -2] on (1 1 1), in the glide set in zinc-blende crystals", "Slip in zinc-blende AlP"], "definition": "It's the generalised stacking-fault energy: the excess over the perfect crystal, for each unit of area, as the crystal above a plane slips on that below. Its highest value is the unstable fault energy, and isn't a dislocation's Peierls barrier. On the straight path the atoms and the cell relax only along the normal. No atom relaxes along the vector, and the plane keeps its smallest cell, so a lower route may exist.", "method": "r²SCAN, with plane waves and PAW, in a leaning periodic cell of 14 atoms with no vacuum, and one slip plane in its 22 Å. The learned potential PET-MAD mapped 99 shifts, up to 0.8 Å to either side of the straight path. It found no route over 4% lower, and r²SCAN's top fell by under 2% when it was shaken and freed sideways. The plane waves faded out smoothly about a cutoff of 300 eV, with Gaussian smearing of 0.05 eV, and energies are taken to zero width. It was relaxed on 7×7×1 (generalised) k-points, and its energy is on 12×12×1 (generalised). The DFT code's search for lower electronic states ran on each final structure, and included magnetic ones. HSE06, PBEsol and LDA repeated the highest points and the end as single points on r²SCAN's structures, at 300, 300 and 300 eV. The structures were scaled by 0.998 for PBEsol and 0.992 for LDA, which brings the pure host to that functional's own volume. HSE06 took the coarser mesh, and its energies add r²SCAN's change from that to the finer one. There is no spin–orbit coupling, and no vibration or temperature. Neighbours are listed out to 2.89 Å, or to 1.22 times the nearest one's distance if that is more.", "known_errors": "The energy of slip hasn't been checked against measurements. Cells half as long again moved six curves' tops by 0.3% on average. A search on a wider grid, with about four times the points, found no lower unbroken path for any of 20 curves drawn at random.", "geometry_r2SCAN": {"vector_in_the_printed_cells_ang": [1.937, 1.118, 0.0], "its_length_ang": 2.236, "gap_between_the_atomic_planes_ang": 0.791}, "straight_path": {"highest_energy_mJ_per_m2": {"r2SCAN": 1472, "HSE06": 1481, "PBEsol": 1424, "LDA": 1465}, "agreement": "The methods agree on the sign. They span 57, or 4% of their mean size.", "its_share_of_the_vector": 0.5, "steepest_slope_r2SCAN_GPa": 21.42, "curve_r2SCAN": {"share_of_the_vector": [0.1, 0.2, 0.3, 0.4, 0.5, 0.6, 0.7, 0.8, 0.9, 1.0], "energy_mJ_per_m2": [232, 692, 1113, 1382, 1472, 1384, 1118, 704, 251, 22.2], "restoring_stress_GPa": [18.02, 21.06, 15.84, 8.07, 0.03, -7.96, -15.61, -20.74, -17.76, 0.0], "expansion_along_the_normal_ang": [0.04, 0.1, 0.18, 0.22, 0.24, 0.22, 0.18, 0.11, 0.06, 0.02], "gap_on_the_mesh_eV": [1.75, 1.09, 0.62, 0.4, 0.35, 0.43, 0.66, 1.09, 1.69, 2.05], "shortest_distance_across_the_plane_ang": ["P–Al 2.29", "P–Al 2.25", "P–Al 2.23", "P–Al 2.22", "P–Al 2.22", "P–Al 2.22", "P–Al 2.23", "P–Al 2.25", "P–Al 2.29", "P–Al 2.37"]}, "at_the_highest_point_r2SCAN": {"on_the_coarser_mesh_mJ_per_m2": 1482, "nearest_inequivalent_atoms": [{"element": "P", "height_ang": -3.68, "neighbours_ang": "1 Al at 2.365, 3 Al at 2.373", "bader_charge_e": -2.2}, {"element": "Al", "height_ang": -2.88, "neighbours_ang": "1 P at 2.342, 3 P at 2.373", "bader_charge_e": 2.22}, {"element": "P", "height_ang": -0.54, "neighbours_ang": "2 Al at 2.220, 1 Al at 2.342", "bader_charge_e": -2.17}, {"element": "Al", "height_ang": 0.54, "neighbours_ang": "2 P at 2.220, 1 P at 2.346", "bader_charge_e": 2.17}, {"element": "P", "height_ang": 2.89, "neighbours_ang": "1 Al at 2.346, 3 Al at 2.372", "bader_charge_e": -2.23}, {"element": "Al", "height_ang": 3.68, "neighbours_ang": "1 P at 2.365, 3 P at 2.372", "bader_charge_e": 2.22}], "cell_ang": [[3.874, 0.0, 0.0], [1.937, 3.355, 0.0], [-0.968, 1.677, 22.376]], "atoms_ang": ["Al 1.937 1.118 0.272", "P 1.937 1.118 2.637", "Al 3.874 2.236 3.436", "P 3.874 2.236 5.801", "Al 1.937 3.355 6.595", "P 1.937 3.355 8.938", "Al 2.905 1.677 10.023", "P 2.905 1.677 12.369", "Al 0.968 2.796 13.158", "P 0.968 2.796 15.523", "Al 2.905 3.914 16.322", "P 2.905 3.914 18.687", "Al 2.905 1.677 19.485", "P 2.905 1.677 21.850"]}}, "energy_at_the_straight_path's_end_mJ_per_m2": {"r2SCAN": 22.2, "HSE06": 18.0, "PBEsol": 11.1, "LDA": 13.0}, "perfect_crystal_r2SCAN": {"space_group": "F-43m (216)", "unstrained_cell_to_which_the_indices_refer": {"a_ang": 5.478, "b_ang": 5.478, "c_ang": 5.478, "alpha": 90.0, "beta": 90.0, "gamma": 90.0}, "bulk_modulus_at_fixed_shape_and_sites_GPa": 90, "unstrained_gap_eV": 1.92, "atoms": [{"element": "Al", "neighbours_ang": "4 P at 2.372", "bader_charge_e": 2.21}, {"element": "P", "neighbours_ang": "4 Al at 2.372", "bader_charge_e": -2.21}]}, "run_times": ["r²SCAN relaxation of the perfect crystal, in the DFT code (2 atoms): 7 s on 8 vCPUs (AMD EPYC).", "a search of paths of slip on the learned potential PET-MAD (8 atoms): 23 s on 16 vCPUs (AMD EPYC).", "r²SCAN single points of the perfect crystal, in the DFT code (14 atoms): 41 s on 8 vCPUs (Intel Xeon).", "r²SCAN relaxations and single points along a slip, in the DFT code, 2 runs (14 atoms): 161 to 202 s each on 16 vCPUs (Intel Xeon).", "HSE06 single points on r²SCAN's structures, in the DFT code (14 atoms): 63 s on 16 vCPUs (AMD EPYC).", "PBEsol search for the perfect crystal's volume, in the DFT code (2 atoms): 6 s on 8 vCPUs (Intel Xeon).", "PBEsol single points on r²SCAN's structures, in the DFT code (14 atoms): 41 s on 16 vCPUs (Intel Xeon).", "LDA search for the perfect crystal's volume, in the DFT code (2 atoms): 8 s on 8 vCPUs (Intel Xeon).", "LDA single points on r²SCAN's structures, in the DFT code (14 atoms): 20 s on 16 vCPUs (Intel Xeon 6975P-C)."]}